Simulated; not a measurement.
{"material": "I4/mmm TiGa₃(112) on 4H SiC(11-20)", "family": "metals on semiconductors and insulators", "design": {"substrate": "SiC 4H", "film": "TiGa3", "fit": 1}, "method": "One abrupt interface between two stoichiometric slabs in vacuum, at 0 K, with the film strained to the substrate. Indices are on the axes of each space group's standard setting. Each crystal was relaxed beforehand in r²SCAN+rVV10 in VASP. The learned potential PET-MAD ranked its faces and endings, and with D3 chose the arrangement, and but for magnetic metals and some other magnets set the film's thinning and inner displacements and each slab's far face, which DFT holds as they are. r²SCAN+rVV10 in our DFT code (PAW, 480 eV, dipole correction) relaxed up to 6 Å on each side of the interface, and the same atoms of each slab alone, for up to three pairs of endings. The values are those of the pair with the highest work of separation less the cost of its two cuts, which is the potential's less what the bare slabs gain in DFT. Band edges are those of the unstrained bulk crystals in HSE06, plus any spin–orbit shift from r²SCAN in VASP, lined up by the atoms' potentials in each slab's middle, and followed to the interface along any field there.", "check_against_measurements": {"summary": "The barriers were compared with published measurements on 249 pairs, whatever face was measured and with a pair's two barriers related by its measured gap, and were 0.45 eV off for electrons and 0.53 for holes (root mean square), with the largest misses on wide gaps. Their differences between two substrates under one metal beat predicting none, though for electrons only narrowly without the gaps of over 5 eV, but those between two metals on one substrate didn't: they were 0.44 eV off against 0.38, though 70% of those measured at 0.2 eV or more had the right sign. The works were compared with those of 62 pairs, mostly from liquid drops on ceramics or glass and then raised by 28% (the median by which the solid metals' calculated surface energies exceed their liquids' measured surface tensions), and were 0.76 J/m² too high on average, most of all on nitrides, SiC and diamond, and their differences were worse than predicting none (1.04 against 0.54 J/m²). The dipole is unchecked. Where two metals' barriers were calculated to differ by 0.65 eV or more, the measured difference was typically a third of that, so a ranking of metals is the calculation's, and may not hold in real contacts. The 25 electron barriers that were calculated at 0.6 eV or less, with 1.5 eV or more for holes, were 0.5 eV too low on average. About a fifth of the library was added after this comparison: most of its magnets, ordered alloys and semimetals, every crystal of over 24 atoms, and those with Pr, Nd or a noble gas. Eleven electron barriers with those metals, seven of them Cr's, were then 0.77 eV off, or 0.43 without Cr on BN, which was 2.2 eV too low. Three more were stopped unfinished.", "properties": {"electron barrier": {"bar": "missed, with an error in a change of substrate of 0.63 eV, against a bar of 0.40 and 1.31 for predicting no change", "least_change_taken_as_resolved": "0.65 eV"}, "hole barrier": {"bar": "missed, with an error in a change of substrate of 0.80 eV, against a bar of 0.40 and 1.71 for predicting no change", "least_change_taken_as_resolved": "0.8 eV"}}, "failed": {"a barrier's change between two metals on one substrate": "an error of 0.44 eV, against a bar of 0.40 and 0.38 for predicting no change", "work of separation": "an error in a change of 1.04 J/m², against a bar of 0.45 and 0.54 for predicting no change"}}, "known_limit": "Against measurements of liquid metals on crystals with a gap, this method's works of separation did worse than predicting no change. They are those of ideal, clean faces, and can be many times the measured ones, above all on diamond, SiC and nitrides.", "warnings": ["Nothing tests how far the two crystals would react in time, or whether this interface could be grown. Other faces, endings or oxygen contents can give very different values."], "substrate": {"formula": "SiC", "space_group": "P6_3mc (4H)", "lattice_lengths_A": [3.074, 3.074, 10.063], "face": "(11-20)", "cells_in_the_ending": 1, "outer_planes_before_relaxing": "Si₄C₄, Si₄C₄ at 1.5 Å", "on_the_relaxed_bare_face": "each element's outermost atom lies at a depth of 0.0 Å for C and 0.2 Å for Si", "hse06_gap_eV": 3.14, "r2scan_rvv10_gap_without_spin_orbit_coupling_eV": 2.57, "spin_orbit_coupling_included": false, "bare_ionisation_energy_eV": 6.57, "bare_electron_affinity_eV": 3.43}, "film": {"formula": "TiGa3", "space_group": "I4/mmm", "lattice_lengths_A": [3.751, 3.751, 8.709], "face": "(112)", "cells_in_the_ending": 1, "outer_planes_before_relaxing": "TiGa₃, TiGa₃ at 2.3 Å", "on_the_relaxed_bare_face": "each element's outermost atom lies at a depth of 0.0 Å for Ga and 0.4 Å for Ti", "note": "The lattice lengths are the unstrained crystal's, and the bare levels the strained film's.", "bare_work_function_eV": 4.16}, "fit": "2 cells of TiGa₃(112) on 1 of SiC(11-20), with [1-10] along [1-100], in 53.6 Å² and 144 atoms; the film is strained by +0.4% and −1.3% in the plane and +0.4% along its normal", "values": {"electron_barrier_eV": 1.58, "hole_barrier_eV": 1.57, "work_of_separation_J_per_m2": 2.72, "shortest_distance_across_A": 2.07, "interface_dipole_eV": -0.85}, "standard_errors": {}, "definitions": {"electron_barrier_eV": "The substrate's conduction edge less the Fermi level.", "hole_barrier_eV": "The Fermi level less the substrate's valence edge.", "work_of_separation_J_per_m2": "The energy to part the interface into two relaxed slabs, with the film still strained.", "shortest_distance_across_A": "The shortest distance between an atom of the substrate and one of the film.", "interface_dipole_eV": "How far joining raises the film's levels against the substrate's, from where a common vacuum level puts them."}, "search": ["the learned potential PET-MAD, with D3's dispersion, relaxed 32 placings, and has a work of separation of 2.86 J/m² for this one", "SiC ends, before relaxing and in one cell of its face, in Si₄C₄, Si₄C₄ at 1.5 Å", "TiGa₃ ends, before relaxing and in one cell of its face, in TiGa₃, TiGa₃ at 2.3 Å"], "other_endings": [], "bonding": "shortest distance across 2.07 Å (Ga–C, the film's atom first); contacts within 1.17 times their covalent radii and 0.7 Å of both atoms' shortest: Ga–C 3.7 per nm² at 2.07 Å, Ti–C 3.7 per nm² at 2.10 Å, Ga–Si 11.2 per nm² at 2.46–2.71 Å, Ti–Si 7.5 per nm² at 2.77–2.78 Å", "structure": {"cell_A": [[5.324, 0.0, 0.0], [0.0, 10.063, 0.0], [0.0, 0.0, 44.8]], "symbols": "Si Si Si Si C C C C Si Si Si Si C C C C Si Si Si Si C C C C Si Si Si Si C C C C Si Si Si Si C C C C Si Si Si Si C C C C Si Si Si Si C C C C Si Si Si Si C C C C Si Si Si Si C C C C Si Si Si Si C C C C Si Si Si Si C C C C Si Si Si Si C C C C Ti Ga Ga Ga Ti Ga Ga Ga Ti Ga Ga Ga Ti Ga Ga Ga Ti Ga Ga Ga Ti Ga Ga Ga Ti Ga Ga Ga Ti Ga Ga Ga Ti Ga Ga Ga Ti Ga Ga Ga Ti Ga Ga Ga Ti Ga Ga Ga", "substrate_atoms": 96, "positions_from_the_learned_potential_A": [[2.85, 0.12, 7.43], [2.47, 5.15, 7.43], [1.08, 2.62, 7.45], [4.24, 7.65, 7.46], [2.64, 1.85, 7.19], [2.68, 6.88, 7.19], [0.9, 4.35, 7.27], [4.42, 9.38, 7.27], [0.02, 10.05, 8.7], [5.3, 5.02, 8.7], [3.54, 2.51, 8.68], [1.78, 7.54, 8.68], [5.3, 1.87, 8.72], [0.02, 6.9, 8.72], [3.55, 4.39, 8.72], [1.77, 9.42, 8.72], [2.67, 10.06, 10.29], [2.65, 5.03, 10.29], [0.88, 2.52, 10.29], [4.44, 7.55, 10.29], [2.66, 1.89, 10.26], [2.66, 6.92, 10.26], [0.87, 4.41, 10.27], [4.45, 9.44, 10.28], [0.0, 10.06, 11.81], [5.32, 5.03, 11.81], [3.55, 2.51, 11.81], [1.78, 7.54, 11.81], [5.32, 1.88, 11.81], [0.0, 6.91, 11.81], [3.55, 4.41, 11.81], [1.78, 9.44, 11.81], [2.66, 10.06, 13.35], [2.66, 5.03, 13.35], [0.89, 2.52, 13.35], [4.44, 7.55, 13.35], [2.66, 1.88, 13.35], [2.66, 6.92, 13.35], [0.89, 4.41, 13.35], [4.44, 9.44, 13.35], [0.0, 10.06, 14.88], [0.0, 5.03, 14.88], [3.55, 2.52, 14.88], [1.77, 7.55, 14.88], [0.0, 1.88, 14.88], [0.0, 6.92, 14.88], [3.55, 4.41, 14.88], [1.77, 9.44, 14.88], [2.66, 10.06, 16.42], [2.66, 5.03, 16.42], [0.89, 2.52, 16.42], [4.44, 7.55, 16.42], [2.66, 1.88, 16.42], [2.66, 6.92, 16.42], [0.89, 4.41, 16.42], [4.44, 9.44, 16.42], [0.0, 10.06, 17.96], [0.0, 5.03, 17.96], [3.55, 2.52, 17.96], [1.77, 7.55, 17.96], [0.0, 1.88, 17.96], [0.0, 6.92, 17.96], [3.55, 4.41, 17.96], [1.77, 9.44, 17.96], [2.66, 10.06, 19.49], [2.67, 5.03, 19.49], [0.89, 2.51, 19.49], [4.43, 7.55, 19.49], [2.66, 1.88, 19.49], [2.66, 6.91, 19.49], [0.9, 4.41, 19.49], [4.43, 9.44, 19.49], [5.31, 10.06, 21.02], [0.01, 5.03, 21.02], [3.56, 2.52, 21.02], [1.76, 7.55, 21.02], [0.01, 1.88, 21.03], [5.32, 6.91, 21.03], [3.57, 4.41, 21.03], [1.76, 9.44, 21.03], [2.64, 0.0, 22.58], [2.69, 5.03, 22.58], [0.9, 2.51, 22.58], [4.42, 7.54, 22.58], [2.66, 1.87, 22.56], [2.67, 6.9, 22.55], [0.94, 4.39, 22.54], [4.38, 9.42, 22.54], [5.31, 0.03, 24.01], [0.01, 5.06, 24.01], [3.63, 2.54, 24.0], [1.7, 7.58, 24.0], [0.02, 1.88, 24.07], [5.3, 6.91, 24.07], [3.63, 4.38, 24.02], [1.7, 9.41, 24.02], [2.67, 10.01, 37.33], [0.01, 9.73, 37.61], [1.41, 7.43, 37.49], [3.94, 7.42, 37.5], [0.01, 1.26, 35.28], [2.67, 1.33, 35.16], [4.01, 8.83, 35.21], [1.33, 8.83, 35.21], [2.66, 7.7, 32.94], [0.0, 7.7, 32.95], [1.34, 0.15, 32.94], [3.99, 0.15, 32.94], [0.04, 9.07, 30.68], [2.7, 9.12, 30.7], [4.01, 1.54, 30.66], [1.34, 1.54, 30.71], [2.72, 0.43, 28.37], [0.04, 0.41, 28.46], [1.4, 7.99, 28.39], [4.07, 7.95, 28.47], [0.12, 6.79, 26.16], [2.54, 2.0, 26.17], [4.24, 9.29, 26.2], [1.62, 9.55, 26.08], [2.67, 4.98, 37.33], [0.01, 4.7, 37.61], [1.41, 2.4, 37.49], [3.94, 2.39, 37.5], [0.01, 6.29, 35.28], [2.67, 6.37, 35.16], [4.01, 3.8, 35.21], [1.33, 3.8, 35.21], [2.66, 2.66, 32.94], [0.0, 2.67, 32.95], [1.34, 5.18, 32.94], [3.99, 5.18, 32.94], [5.29, 4.04, 30.68], [2.63, 4.09, 30.7], [3.99, 6.57, 30.71], [1.32, 6.57, 30.66], [2.61, 5.46, 28.37], [5.29, 5.45, 28.46], [1.26, 2.91, 28.47], [3.93, 2.96, 28.4], [5.2, 1.76, 26.16], [2.79, 7.02, 26.17], [3.71, 4.52, 26.08], [1.08, 4.26, 26.2]], "relaxed_positions_A": [[2.85, 0.12, 7.43], [2.47, 5.15, 7.43], [1.08, 2.62, 7.45], [4.24, 7.65, 7.46], [2.64, 1.85, 7.19], [2.68, 6.88, 7.19], [0.9, 4.35, 7.27], [4.42, 9.38, 7.27], [0.02, 10.05, 8.7], [5.3, 5.02, 8.7], [3.54, 2.51, 8.68], [1.78, 7.54, 8.68], [5.3, 1.87, 8.72], [0.02, 6.9, 8.72], [3.55, 4.39, 8.72], [1.77, 9.42, 8.72], [2.67, 10.06, 10.29], [2.65, 5.03, 10.29], [0.88, 2.52, 10.29], [4.44, 7.55, 10.29], [2.66, 1.89, 10.26], [2.66, 6.92, 10.26], [0.87, 4.41, 10.27], [4.45, 9.44, 10.28], [0.0, 10.06, 11.81], [5.32, 5.03, 11.81], [3.55, 2.51, 11.81], [1.78, 7.54, 11.81], [5.32, 1.88, 11.81], [0.0, 6.91, 11.81], [3.55, 4.41, 11.81], [1.78, 9.44, 11.81], [2.66, 10.06, 13.35], [2.66, 5.03, 13.35], [0.89, 2.52, 13.35], [4.44, 7.55, 13.35], [2.66, 1.88, 13.35], [2.66, 6.92, 13.35], [0.89, 4.41, 13.35], [4.44, 9.44, 13.35], [0.0, 10.06, 14.88], [0.0, 5.03, 14.88], [3.55, 2.52, 14.88], [1.77, 7.55, 14.88], [0.0, 1.88, 14.88], [0.0, 6.92, 14.88], [3.55, 4.41, 14.88], [1.77, 9.44, 14.88], [2.66, 10.06, 16.42], [2.66, 5.03, 16.42], [0.89, 2.52, 16.42], [4.44, 7.55, 16.42], [2.66, 1.88, 16.42], [2.66, 6.92, 16.42], [0.89, 4.41, 16.42], [4.44, 9.44, 16.42], [0.0, 10.06, 17.96], [0.0, 5.03, 17.96], [3.55, 2.52, 17.96], [1.77, 7.55, 17.96], [0.0, 1.88, 17.96], [0.0, 6.92, 17.96], [3.55, 4.41, 17.96], [1.77, 9.44, 17.96], [2.66, 10.06, 19.5], [2.67, 5.03, 19.5], [0.89, 2.51, 19.49], [4.43, 7.54, 19.49], [2.67, 1.88, 19.5], [2.66, 6.91, 19.5], [0.9, 4.4, 19.49], [4.43, 9.43, 19.49], [5.31, 10.06, 21.03], [0.01, 5.03, 21.03], [3.57, 2.51, 21.03], [1.76, 7.54, 21.03], [0.01, 1.88, 21.03], [5.31, 6.91, 21.03], [3.57, 4.4, 21.03], [1.76, 9.43, 21.03], [2.63, -0.01, 22.59], [2.69, 5.02, 22.59], [0.92, 2.5, 22.58], [4.41, 7.53, 22.58], [2.67, 1.86, 22.56], [2.66, 6.89, 22.56], [0.95, 4.38, 22.55], [4.38, 9.42, 22.55], [5.3, 0.01, 24.02], [0.02, 5.04, 24.02], [3.63, 2.53, 24.01], [1.69, 7.56, 24.01], [0.02, 1.86, 24.05], [5.3, 6.89, 24.05], [3.64, 4.37, 24.04], [1.68, 9.4, 24.04], [2.67, 10.1, 37.37], [0.0, 9.82, 37.66], [1.4, 7.51, 37.53], [3.93, 7.5, 37.54], [0.01, 1.34, 35.32], [2.67, 1.42, 35.2], [4.0, 8.91, 35.25], [1.33, 8.92, 35.25], [2.66, 7.78, 32.98], [-0.0, 7.78, 32.99], [1.34, 0.23, 32.98], [3.99, 0.23, 32.99], [0.03, 9.15, 30.72], [2.69, 9.19, 30.72], [4.02, 1.61, 30.69], [1.33, 1.6, 30.74], [2.71, 0.48, 28.39], [0.03, 0.42, 28.44], [1.42, 8.03, 28.39], [4.07, 7.98, 28.5], [0.09, 6.82, 26.15], [2.57, 2.0, 26.17], [4.26, 9.34, 26.23], [1.65, 9.6, 26.1], [2.67, 5.07, 37.37], [0.0, 4.78, 37.66], [1.4, 2.48, 37.53], [3.93, 2.47, 37.54], [0.01, 6.37, 35.32], [2.67, 6.45, 35.2], [4.0, 3.88, 35.25], [1.33, 3.88, 35.25], [2.66, 2.75, 32.98], [-0.0, 2.75, 32.99], [1.34, 5.26, 32.98], [3.99, 5.27, 32.99], [5.3, 4.11, 30.72], [2.64, 4.16, 30.72], [3.99, 6.63, 30.74], [1.31, 6.64, 30.69], [2.62, 5.51, 28.39], [5.29, 5.45, 28.44], [1.26, 2.94, 28.5], [3.9, 2.99, 28.39], [5.24, 1.79, 26.15], [2.76, 7.03, 26.16], [3.68, 4.57, 26.1], [1.07, 4.3, 26.23]], "largest_force_eV_per_A": 0.037}, "run_times": ["structure search with the learned potential PET-MAD and D3 (144 atoms): 565 s on 16 vCPUs (AMD EPYC).", "r²SCAN+rVV10 potentials and edges of a bulk crystal in our DFT code (8 atoms): 9 s on 16 vCPUs (AMD EPYC).", "HSE06 band edges of a bulk crystal in our DFT code (8 atoms): 6 s on 16 vCPUs (AMD EPYC).", "r²SCAN+rVV10 relaxation of a slab in our DFT code, 3 runs (48 to 144 atoms): 57 to 351 s each on 16 vCPUs (AMD EPYC, Intel Xeon).", "r²SCAN+rVV10 single point of a slab in our DFT code, 3 runs (48 to 144 atoms): 79 to 335 s each on 16 vCPUs (AMD EPYC, Intel Xeon)."]}